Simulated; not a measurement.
{"series": "added H (1/8 for each (1×1) cell), on bare (100) faces of the class: metallic nitride", "what_changes": "the material, and with it the slab's cell and thickness", "about": "These values are gathered from the members' own records, and the series may have further members that aren't given here. A pair of members is compared in the methods that have both. The methods disagree on it if two put it in opposite orders, each by more than any stated margin, and it's otherwise too close to tell if one is within that margin. Signs are counted likewise. A percentage is null where the mean size is within the margin. Agreement between methods doesn't show that they're right.", "quantities": [{"quantity": "the mean energy of 1/2 H₂(g) → H(surface), in eV", "methods_and_checks": [{"for": ["bare HfN(100), at 1.2 per nm²", "bare NbN(100), at 1.3 per nm²", "bare TiN(100), at 1.4 per nm²", "bare VN(100), at 1.5 per nm²", "bare ZrN(100), at 1.2 per nm²"], "about": "r²SCAN+rVV10, on the lowest structures that a search on learned potentials and DFT's relaxations found. A mean or a change counts from the starting surface. RPBE and rev-vdW-DF2 are single points on the r²SCAN+rVV10 structures and lattice, and of those only rev-vdW-DF2 has dispersion. The cell keeps the untreated lattice, so a modified layer can be strained. Energies have no zero-point, thermal or spin–orbit terms, and none is a barrier. These values haven't been checked against measurements."}, {"for": ["bare cubic TaN(100), at 1.3 per nm²"], "about": "r²SCAN+rVV10, on the lowest structures that a search on learned potentials and DFT's relaxations found. A mean or a change counts from the starting surface. RPBE and rev-vdW-DF2 are single points on the r²SCAN+rVV10 structures and lattice, and of those only rev-vdW-DF2 has dispersion. The cell keeps the untreated lattice, so a modified layer can be strained. Energies have no zero-point, thermal or spin–orbit terms, and none is a barrier. These values haven't been checked against measurements. "}], "members": [{"member": "bare HfN(100), at 1.2 per nm²", "note": "The added atoms lie on the surface, and break none of its back bonds.", "r²SCAN+rVV10": -0.6, "RPBE": -0.37, "rev-vdW-DF2": -0.39}, {"member": "bare NbN(100), at 1.3 per nm²", "note": "The added atoms lie on the surface, and break none of its back bonds.", "r²SCAN+rVV10": -0.06, "RPBE": 0.14, "rev-vdW-DF2": 0.05}, {"member": "bare TiN(100), at 1.4 per nm²", "note": "The added atoms lie on the surface, and break none of its back bonds.", "r²SCAN+rVV10": 0.11, "RPBE": 0.33, "rev-vdW-DF2": 0.26}, {"member": "bare VN(100), at 1.5 per nm²", "note": "The added atoms lie on the surface, and break none of its back bonds. Its own record lists a doubt.", "r²SCAN+rVV10": 0.19, "RPBE": 0.32, "rev-vdW-DF2": 0.19}, {"member": "bare ZrN(100), at 1.2 per nm²", "note": "The added atoms lie on the surface, and break none of its back bonds.", "r²SCAN+rVV10": -0.28, "RPBE": -0.03, "rev-vdW-DF2": -0.09}, {"member": "bare cubic TaN(100), at 1.3 per nm²", "note": "The added atoms lie on the surface, and break none of its back bonds. Its own record lists a doubt.", "r²SCAN+rVV10": -0.48, "RPBE": -0.25, "rev-vdW-DF2": -0.34}], "agreement": {"margin": 0.03, "all methods": {"on_each_member's_sign": {"agree": 4, "disagree": 1, "too_close_to_tell": 1}, "on_each_pair's_order": {"agree": 14, "disagree": 1}}, "RPBE against r²SCAN+rVV10": {"on_each_member's_sign": {"agree": 4, "disagree": 1, "too_close_to_tell": 1}, "on_each_pair's_order": {"agree": 14, "disagree": 0, "too_close_to_tell": 1}, "mean_difference": 0.21, "mean_absolute_difference_as_percent_of_the_mean_size": 73.3, "mean_absolute_difference_in_changes_between_members_as_percent_of_their_mean_size": 11.8}, "rev-vdW-DF2 against r²SCAN+rVV10": {"on_each_member's_sign": {"agree": 5, "disagree": 1}, "on_each_pair's_order": {"agree": 14, "disagree": 1}, "mean_difference": 0.133, "mean_absolute_difference_as_percent_of_the_mean_size": 46.5, "mean_absolute_difference_in_changes_between_members_as_percent_of_their_mean_size": 21.9}}}, {"quantity": "the change of the work function, in eV", "methods_and_checks": [{"for": ["bare HfN(100), at 1.2 per nm²", "bare NbN(100), at 1.3 per nm²", "bare TiN(100), at 1.4 per nm²", "bare VN(100), at 1.5 per nm²", "bare ZrN(100), at 1.2 per nm²"], "about": "r²SCAN+rVV10, on the lowest structures that a search on learned potentials and DFT's relaxations found. A mean or a change counts from the starting surface. RPBE and rev-vdW-DF2 are single points on the r²SCAN+rVV10 structures and lattice, and of those only rev-vdW-DF2 has dispersion. The cell keeps the untreated lattice, so a modified layer can be strained. Energies have no zero-point, thermal or spin–orbit terms, and none is a barrier. These values haven't been checked against measurements."}, {"for": ["bare cubic TaN(100), at 1.3 per nm²"], "about": "r²SCAN+rVV10, on the lowest structures that a search on learned potentials and DFT's relaxations found. A mean or a change counts from the starting surface. RPBE and rev-vdW-DF2 are single points on the r²SCAN+rVV10 structures and lattice, and of those only rev-vdW-DF2 has dispersion. The cell keeps the untreated lattice, so a modified layer can be strained. Energies have no zero-point, thermal or spin–orbit terms, and none is a barrier. These values haven't been checked against measurements. "}], "members": [{"member": "bare HfN(100), at 1.2 per nm²", "r²SCAN+rVV10": 0.54, "RPBE": 0.63, "rev-vdW-DF2": 0.55}, {"member": "bare NbN(100), at 1.3 per nm²", "r²SCAN+rVV10": 0.54, "RPBE": 0.55, "rev-vdW-DF2": 0.49}, {"member": "bare TiN(100), at 1.4 per nm²", "r²SCAN+rVV10": 0.84, "RPBE": 0.85, "rev-vdW-DF2": 0.77}, {"member": "bare VN(100), at 1.5 per nm²", "note": "Its own record lists a doubt.", "r²SCAN+rVV10": -0.31, "RPBE": -0.26, "rev-vdW-DF2": -0.26}, {"member": "bare ZrN(100), at 1.2 per nm²", "r²SCAN+rVV10": 0.79, "RPBE": 0.84, "rev-vdW-DF2": 0.73}, {"member": "bare cubic TaN(100), at 1.3 per nm²", "note": "Its own record lists a doubt.", "r²SCAN+rVV10": 0.46, "RPBE": 0.46, "rev-vdW-DF2": 0.42}], "agreement": {"margin": 0.03, "all methods": {"on_each_member's_sign": {"agree": 6, "disagree": 0}, "on_each_pair's_order": {"agree": 13, "disagree": 0, "too_close_to_tell": 2}}, "RPBE against r²SCAN+rVV10": {"on_each_member's_sign": {"agree": 6, "disagree": 0}, "on_each_pair's_order": {"agree": 13, "disagree": 0, "too_close_to_tell": 2}, "mean_difference": 0.035, "mean_absolute_difference_as_percent_of_the_mean_size": 6.0, "mean_absolute_difference_in_changes_between_members_as_percent_of_their_mean_size": 9.1}, "rev-vdW-DF2 against r²SCAN+rVV10": {"on_each_member's_sign": {"agree": 6, "disagree": 0}, "on_each_pair's_order": {"agree": 14, "disagree": 0, "too_close_to_tell": 1}, "mean_difference": -0.0267, "mean_absolute_difference_as_percent_of_the_mean_size": 8.0, "mean_absolute_difference_in_changes_between_members_as_percent_of_their_mean_size": 12.2}}}]}